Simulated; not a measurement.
{"formula": "LaMo2O7F", "space_group": "P2/c", "property": "effective masses", "method": {"name": "r²SCAN without spin–orbit coupling or phonons, as the bare bands' conductivity masses, averaged over each edge's carriers at 300 K", "program": "The DFT code and BoltzTraP2 26.3.1"}, "notes": ["A carrier's mass is the harmonic mean over directions.", "The distance to the next band is the least at one k-point, among the states within 0.1 eV of the edge.", "Values are capped at 50 mₑ. A heavier mass is only rough, and the interpolation's noise can make it far too light.", "Coordinates of k are in the reciprocal axes of the conventional cell.", "The remaining notes are on the crystal's structure and ground state.", "In a wide-gap oxide of Ti, V, Nb, Ta, Mo or W, the gap in r²SCAN is typically 0 to 15% below the measured edge of absorption, by our tests."], "caution": "Some of these results are doubtful; see the notes after them.", "values": {"electron_mass_mₑ": 3.6, "electron_masses_by_direction_mₑ": {"along c": 1.9, "along b": 3.4, "along a": "over 50"}, "electron_density_of_states_mass_mₑ": 6.0, "effective_density_of_conduction_states_at_300_K_per_cm3": 3.7e+20, "conduction_bottom_at": "zone-boundary point k = (0.5, 0.5, 0)", "distance_to_the_next_conduction_band_eV": 0.1, "hole_mass_mₑ": 2.1, "hole_masses_by_direction_mₑ": {"along c": 1.4, "along b": 2.0, "normal to the bc plane": 5.7}, "hole_density_of_states_mass_mₑ": 5.2, "effective_density_of_valence_states_at_300_K_per_cm3": 3e+20, "valence_top_at": "zone-boundary point k = (0.5, 0.5, 0)", "distance_to_the_next_valence_band_eV": 0.0}, "structure": {"cell": {"a": 4.573, "b": 6.913, "c": 11.458, "beta": 90.78}, "sites": [["La", "2e", 0, 0.1849, 0.25], ["Mo", "4g", 0.1067, 0.3465, 0.5965], ["O", "2e", 0, 0.5562, 0.25], ["O", "4g", 0.0033, 0.3578, 0.4375], ["O", "4g", 0.0199, 0.106, 0.6252], ["O", "4g", 0.4774, 0.3561, 0.6002], ["F", "2f", 0.5, 0.1943, 0.25]], "relaxed_in": "r²SCAN", "starting_structure": "a guess, made by putting other elements into another crystal's structure, and relaxing or resizing it with learned potentials"}, "ground_state": {"method": "r²SCAN", "program": "dft", "energy_above_hull_meV_per_atom": 30, "magnetic_order": "none"}, "notes_on_the_results": {"notes": ["Electrons, whose edge lies at the zone-boundary point k = (0.5, 0.5, 0): 1.88 mₑ along c, 3.37 along b and 180 along a, with a harmonic mean of 3.59. Their density-of-states mass, with all bands and valleys, is 5.97 mₑ. At the edge's own wavevector, the next band lies 0.33 eV higher. Among the states within 0.1 eV of the edge, that vertical distance falls to about 0.10 eV."], "on_the_method": {"known_error": "We have no test on bands as narrow as its electrons', whose masses depend strongly on the functional, and whose real carriers often hop as small polarons, while in our tests the holes' masses of nine semiconductors were 13% off HSE06's."}}, "run_times": {"this_property": ["r²SCAN single point with band energies, 6 runs (22 atoms, 30 k-points): from 13 s (bands at 48 k-points) to 34 s (bands at 267 k-points) on 16 vCPUs (AMD EPYC), summing to 2.4 min.", "r²SCAN single point with band energies (22 atoms, 30 k-points, bands at 2 k-points): 15 s on 4 vCPUs (AMD EPYC).", "BoltzTraP2, band interpolation and Boltzmann transport (22 atoms, 13 bands, 663 irreducible k-points): 21 s on 4 vCPUs (AMD EPYC).", "Together these used 40 vCPU-minutes."]}}